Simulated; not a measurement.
{"property": "how strain changes a point defect's energies", "host": "silicon", "formula": "Si", "defect": "Sc on a site of Si", "symbol": "Sc_Si", "method": "Plane-wave PAW DFT, in a supercell of 256 sites with one k-point away from Γ, Gaussian smearing of 0.01 eV and no symmetry, at 0 K and without vibrations, dispersion or spin–orbit coupling. Each charge starts from its own lowest site, structure and spin, which a search of many sites, rebonded shapes and random moves had found in r²SCAN and HSE06, without strain. Other low shapes or spins were tried again here, and any that came lower was taken. HSE06 relaxed the atoms to 0.005 eV/Å without strain, and to 0.01 at each strain of the series. DD-r²SCAN and r²SCAN each moved the atoms again, without strain. Each method has its own lattice and elastic constants, and its cutoff's middle is 390 eV in HSE06, 450 eV in DD-r²SCAN and 450 eV in r²SCAN. DD-r²SCAN is a dielectric-dependent global hybrid on r²SCAN, whose 8.5% of exact exchange is the inverse of r²SCAN's optical permittivity. G₀W₀ gives only the slope of the host's gap, on r²SCAN's orbitals and lattice and among 6×6×6 k-points, and warned that its gap or screening isn't converged. Each relaxed cell was searched for lower electronic states, with an open shell's net spin held. A strained one starts from the unstrained structure and magnetic order, so another form may come lower under strain. Dipoles come from the stress less the perfect supercell's, averaged over the defect's own symmetry. Charged formation energies have Kumagai and Oba's correction, with r²SCAN's static permittivity and its slope in the strain. Their dipoles take the band edge's own slope, in place of the program's estimated offset.", "known_error": "Against measurements, and as a share of their mean size, HSE06 missed the volumes of 12 dopants in Si, Ge, GaAs and diamond by 20% on average, the pressure shifts of 16 levels in Si, Ge, GaAs and InP by 19%, and the traceless dipoles of 6 defects in Si and diamond by 26%, with every clear sign right. Most of those levels' shifts are largely the band's own. No other host was checked, and so no oxide or nitride.", "definitions": "Strain and stress are positive in tension. The conventional cell's a lies along x and its b in the plane of x and y, and tensors are listed as xx, yy, zz, yz, xz and xy. The elastic dipole is minus the formation energy's slope in the strain, with the atoms' chemical potentials fixed. The relaxation volume is that energy's slope in the pressure, where 1 Å³ is 6.24 meV/GPa. It's the crystal's change of volume at a fixed number of sites. An atom's listed neighbours are only its nearest, and may leave out bonds that are over about a tenth longer. A charged defect's values depend on where its electrons go, and have the Fermi level tied to the valence band's top unless they name the conduction band. Where a strain splits either edge, dipoles and slopes take its mean, while the series takes the highest valence state and the lowest conduction one. Under biaxial strain the crystal is a film on the named plane with a free face, and under uniaxial stress a bar along the named direction with free sides, both by linear elasticity. Slopes are for the printed orientation under each equivalent plane or direction. The series takes at each sign the one that lowers the energy most, as if the defect could turn. Each charge is oriented and turned by itself, so the difference of two charges' printed slopes needn't be a level's.", "notes": [], "host_crystal": {"space_group": "Fd-3m", "a_b_c_Å": {"HSE06": [5.439, 5.439, 5.439], "DD-r²SCAN": [5.438, 5.438, 5.438], "r²SCAN": [5.444, 5.444, 5.444]}, "volume_per_atom_Å3": {"HSE06": 20.11, "DD-r²SCAN": 20.1, "r²SCAN": 20.17}, "bulk_modulus_GPa": {"HSE06": 98, "DD-r²SCAN": 99, "r²SCAN": 97}, "elastic_constants_in_HSE06_GPa": {"C11": 169, "C12": 63, "C44": 81}, "band_gap_eV": {"HSE06": 1.14, "DD-r²SCAN": 1.13, "r²SCAN": 0.77}, "gap_under_pressure_meV_per_GPa": {"HSE06": -17.8, "DD-r²SCAN": -17.0, "r²SCAN": -17.7, "G₀W₀": -15.4}, "dipole_to_add_per_unit_charge_for_the_conduction_band_in_HSE06_eV": [-1.7, -1.7, -1.7, 0.0, 0.0, 0.0]}, "states": [{"charge": 1, "net_spin_μB": 0, "structure_in_HSE06": {"point_group_within_0.04_Å": "3m", "in_words": "One Sc lies between the sites, with 3 Si at 2.57 Å and 3 Si at 2.75 Å. A site of Si, which in the perfect crystal has 4 neighbours at a mean 2.35 Å, is empty, with 1 Si at 2.11 Å and 3 Si at 2.44 Å from its middle.", "nearest_atoms_Å": ["Sc -0.47 0.47 -0.47", "Si 1.68 -1.68 1.68", "Si -0.85 0.85 2.04", "Si -0.85 -2.04 -0.86", "Si 2.04 0.85 -0.85", "Si -2.26 -0.57 -2.26", "Si 0.57 2.26 -2.26", "Si -2.26 2.26 0.57"]}, "Bader_charges_and_volumes_in_HSE06": "Sc +1.52 e and 11.5 Å³", "elastic_dipole_eV": {"HSE06": [2.9, 2.9, 2.9, 6.6, -6.6, 6.6], "DD-r²SCAN": [3.2, 3.2, 3.2, 6.7, -6.7, 6.7], "r²SCAN": [3.1, 3.1, 3.1, 6.7, -6.7, 6.7]}, "relaxation_volume_Å3": {"HSE06": 4.7, "DD-r²SCAN": 5.1, "r²SCAN": 5.1}, "relaxation_volume_with_the_Fermi_level_at_the_conduction_band_Å3": {"HSE06": 1.9, "DD-r²SCAN": 2.4, "r²SCAN": 2.3}, "slopes_of_the_formation_energy": {"meV_per_%_of_biaxial_strain": {"(0 0 1), (0 1 0), (1 0 0)": {"HSE06": -36, "DD-r²SCAN": -40, "r²SCAN": -39}}, "meV_per_%_of_strain_under_uniaxial_stress": {"[1 1 0], [1 0 -1], [0 1 1]": {"HSE06": -88, "DD-r²SCAN": -90, "r²SCAN": -89}, "[1 -1 0], [1 0 1], [0 1 -1]": {"HSE06": 54, "DD-r²SCAN": 53, "r²SCAN": 52}}}}, {"charge": 0, "net_spin_μB": 1, "structure_in_HSE06": {"point_group_within_0.04_Å": "3m", "in_words": "One Sc has 4 Si at 2.62 to 2.67 Å, and lies 0.36 Å from a site of Si, which in the perfect crystal has 4 neighbours at a mean 2.35 Å. The host's other largest moves are Si by 0.68 Å. The largest moments, in μB, are 0.34 on Si and 0.18 on Sc.", "nearest_atoms_Å": ["Sc 0.00 0.00 0.00", "Si -1.21 -1.64 -1.64", "Si 1.64 1.21 -1.64", "Si 1.64 -1.64 1.21", "Si -1.54 1.54 1.54"]}, "Bader_charges_and_volumes_in_HSE06": "Sc +1.56 e and 13.4 Å³", "elastic_dipole_eV": {"HSE06": [7.8, 7.8, 7.8, -0.5, 0.5, 0.5], "DD-r²SCAN": [8.0, 8.0, 8.0, -0.4, 0.4, 0.4], "r²SCAN": [7.8, 7.8, 7.8, -0.4, 0.4, 0.4]}, "relaxation_volume_Å3": {"HSE06": 12.7, "DD-r²SCAN": 12.9, "r²SCAN": 12.9}, "slopes_of_the_formation_energy": {"meV_per_%_of_biaxial_strain": {"(0 0 1), (0 1 0), (1 0 0)": {"HSE06": -98, "DD-r²SCAN": -101, "r²SCAN": -99}}, "meV_per_%_of_strain_under_uniaxial_stress": {"[1 1 0], [1 0 1], [0 1 -1]": {"HSE06": -51, "DD-r²SCAN": -52, "r²SCAN": -51}, "[1 -1 0], [1 0 -1], [0 1 1]": {"HSE06": -40, "DD-r²SCAN": -43, "r²SCAN": -42}}}}, {"charge": -1, "net_spin_μB": 0, "structure_in_HSE06": {"point_group_within_0.04_Å": "-43m", "in_words": "One Sc has 4 Si at 2.60 Å, and lies on a site of Si, which in the perfect crystal has 4 neighbours at a mean 2.35 Å.", "nearest_atoms_Å": ["Sc 0.00 0.00 0.00", "Si -1.50 1.50 1.50", "Si -1.50 -1.50 -1.50", "Si 1.50 1.50 -1.50", "Si 1.50 -1.50 1.50"]}, "Bader_charges_and_volumes_in_HSE06": "Sc +1.59 e and 12.9 Å³", "elastic_dipole_eV": {"HSE06": [9.4, 9.4, 9.4, 0.0, 0.0, 0.0], "DD-r²SCAN": [9.3, 9.3, 9.3, 0.0, 0.0, 0.0], "r²SCAN": [8.9, 8.9, 8.9, 0.0, 0.0, 0.0]}, "relaxation_volume_Å3": {"HSE06": 15.3, "DD-r²SCAN": 15.0, "r²SCAN": 14.8}, "relaxation_volume_with_the_Fermi_level_at_the_conduction_band_Å3": {"HSE06": 18.1, "DD-r²SCAN": 17.8, "r²SCAN": 17.6}, "slopes_of_the_formation_energy": {"meV_per_%_of_biaxial_strain": {"(0 0 1), (0 1 0), (1 0 0)": {"HSE06": -118, "DD-r²SCAN": -118, "r²SCAN": -113}}, "meV_per_%_of_strain_under_uniaxial_stress": {"[1 1 0], [1 -1 0], [1 0 -1], [0 1 1], [1 0 1], [0 1 -1]": {"HSE06": -55, "DD-r²SCAN": -55, "r²SCAN": -53}}}}], "levels": [{"transition": "(+1/0)", "above_the_valence_band_eV": {"HSE06": 0.2, "DD-r²SCAN": 0.17, "r²SCAN": 0.06}, "growth_of_its_distance_from_the_valence_band_meV_per_GPa": {"HSE06": 50, "DD-r²SCAN": 49, "r²SCAN": 49}, "growth_of_its_distance_from_the_conduction_band_meV_per_GPa": {"HSE06": -68, "DD-r²SCAN": -66, "r²SCAN": -66}}, {"transition": "(0/-1)", "above_the_valence_band_eV": {"HSE06": 0.36, "DD-r²SCAN": 0.35, "r²SCAN": 0.19}, "growth_of_its_distance_from_the_valence_band_meV_per_GPa": {"HSE06": 16, "DD-r²SCAN": 13, "r²SCAN": 12}, "growth_of_its_distance_from_the_conduction_band_meV_per_GPa": {"HSE06": -34, "DD-r²SCAN": -30, "r²SCAN": -29}}], "agreement_of_the_methods": "Each of the defect's volumes and slopes has 3 methods. Of the 17 that aren't close to zero, they agree on every sign, and their range is a median 3% of the largest size. They agree on the order of the charges' volumes.", "series_in_HSE06": {"hydrostatic_pressure": {"volume_change_%": [-1.5, 0.0, 1.5], "pressure_GPa": [1.52, 0.0, -1.42], "band_gap_eV": [1.109, 1.136, 1.162], "charge_+1": {"change_in_formation_energy_meV": [31, 0, -56], "the_same_at_the_conduction_band_meV": [4, 0, -30], "mean_distance_from_Sc_to_its_6_nearest_Si_Å": [2.644, 2.658, 2.67]}, "charge_0": {"change_in_formation_energy_meV": [111, 0, -120], "mean_distance_from_Sc_to_its_4_nearest_Si_Å": [2.624, 2.629, 2.638]}, "charge_-1": {"change_in_formation_energy_meV": [141, 0, -140], "mean_distance_from_Sc_to_its_4_nearest_Si_Å": [2.585, 2.595, 2.606]}, "(+1/0)_above_the_valence_band_eV": [0.284, 0.204, 0.14], "(0/-1)_above_the_valence_band_eV": [0.39, 0.361, 0.34]}, "biaxial_strain_on_(0 0 1)_unless_another_is_named": {"strain_%": [-2.0, -1.0, 0.0, 1.0, 2.0], "stress_GPa": [-3.92, -1.9, 0.0, 1.8, 3.49], "volume_change_per_unit_strain": 1.26, "band_gap_eV": [0.89, 1.015, 1.136, 0.965, 0.799], "rise_of_the_valence_top_beyond_its_mean_slope_meV": [97, 46, 0, 86, 169], "what_spin–orbit_coupling_would_add_to_that_rise_meV": [0, 0, 0, -14, -16], "charge_+1": {"change_in_formation_energy_meV": [73, 59, 0, 27, 14], "the_same_at_the_conduction_band_meV": [-173, -62, 0, -144, -323], "mean_distance_from_Sc_to_its_6_nearest_Si_Å": [2.637, 2.647, 2.658, 2.669, 2.684]}, "charge_0": {"change_in_formation_energy_meV": [114, 80, 0, -112, -248], "mean_distance_from_Sc_to_its_4_nearest_Si_Å": [2.632, 2.625, 2.629, 2.637, 2.645]}, "charge_-1": {"change_in_formation_energy_meV": [100, 63, 0, -212, -434], "mean_distance_from_Sc_to_its_4_nearest_Si_Å": [2.577, 2.586, 2.595, 2.604, 2.614]}, "(+1/0)_above_the_valence_band_eV": [0.244, 0.226, 0.204, 0.064, -0.058], "notes": ["At +2%, (+1/0) lies in the valence band, so the charge +1 isn't stable in the gap there, though the supercell holds it."], "(0/-1)_above_the_valence_band_eV": [0.347, 0.343, 0.361, 0.261, 0.174]}, "uniaxial_stress_along_[1 1 0]_unless_another_is_named": {"strain_%": [-1.0, 0.0, 1.0], "stress_GPa": [-1.76, 0.0, 1.7], "volume_change_per_unit_strain": 0.59, "band_gap_eV": [1.027, 1.136, 1.048], "rise_of_the_valence_top_beyond_its_mean_slope_meV": [74, 0, 40], "what_spin–orbit_coupling_would_add_to_that_rise_meV": [-13, 0, -5], "charge_+1": {"direction": ["[1 -1 0]", null, "[1 1 0]"], "change_in_formation_energy_meV": [2, 0, -51], "the_same_at_the_conduction_band_meV": [-107, 0, -139], "mean_distance_from_Sc_to_its_6_nearest_Si_Å": [2.656, 2.658, 2.667]}, "charge_0": {"direction": ["[1 -1 0]", null, "[1 1 0]"], "change_in_formation_energy_meV": [27, 0, -57], "mean_distance_from_Sc_to_its_4_nearest_Si_Å": [2.627, 2.629, 2.632]}, "charge_-1": {"change_in_formation_energy_meV": [-26, 0, -101], "mean_distance_from_Sc_to_its_4_nearest_Si_Å": [2.591, 2.595, 2.599]}, "(+1/0)_above_the_valence_band_eV": [0.23, 0.204, 0.197], "(0/-1)_above_the_valence_band_eV": [0.308, 0.361, 0.317]}}, "run_times": ["HSE06 relaxation and search for lower states of the perfect supercell, in the DFT code (256 atoms): 30 s on one H200.", "HSE06 relaxation and search for lower states, in the DFT code, 3 runs (256 atoms): 40 to 57 s each on one H200.", "HSE06 relaxations and searches for lower states under strain of the perfect supercell, in the DFT code, 2 runs (256 atoms): 59 to 105 s each on one H100.", "HSE06 relaxations and searches for lower states under strain of the perfect supercell, in the DFT code, 2 runs (256 atoms): 61 to 65 s each on one H200.", "HSE06 relaxations and searches for lower states under strain, in the DFT code, 3 runs (256 atoms): 294 to 363 s each on one H200.", "r²SCAN relaxation and search for lower states of the perfect supercell, in the DFT code (256 atoms): 158 s on 16 vCPUs (AMD EPYC).", "r²SCAN relaxation, in the DFT code, 2 runs (256 atoms): 476 to 728 s each on 8 vCPUs (Intel Xeon).", "DD-r²SCAN relaxation and search for lower states of the perfect supercell, in the DFT code (256 atoms): 47 s on one H200.", "DD-r²SCAN relaxation and search for lower states, in the DFT code, 3 runs (256 atoms): 60 to 64 s each on one H200.", "r²SCAN relaxation and search for lower states, in the DFT code, 3 runs (256 atoms): 459 to 597 s each on 16 vCPUs (AMD EPYC, Intel Xeon)."]}